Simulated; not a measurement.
{"material": "P6₃/mcm Zr₅Ge₃(0001) on C2/m As₂Te₃(001)", "family": "metals on semiconductors and insulators", "design": {"substrate": "As2Te3", "film": "Zr5Ge3", "fit": 1}, "method": "One abrupt interface between two stoichiometric slabs in vacuum, at 0 K, with the film strained to the substrate. Indices are on the axes of each space group's standard setting. Each crystal was relaxed beforehand in r²SCAN+rVV10 in VASP. The learned potential PET-MAD ranked its faces and endings, and with D3 chose the arrangement, and but for magnetic metals and some other magnets set the film's thinning and inner displacements and each slab's far face, which DFT holds as they are. r²SCAN+rVV10 in our DFT code (PAW, 480 eV, dipole correction) relaxed up to 6 Å on each side of the interface, and the same atoms of each slab alone, for up to three pairs of endings. The values are those of the pair with the highest work of separation less the cost of its two cuts, which is the potential's less what the bare slabs gain in DFT. Band edges are those of the unstrained bulk crystals in HSE06, plus any spin–orbit shift from r²SCAN in VASP, lined up by the atoms' potentials in each slab's middle, and followed to the interface along any field there.", "check_against_measurements": {"summary": "The barriers were compared with published measurements on 249 pairs, whatever face was measured and with a pair's two barriers related by its measured gap, and were 0.45 eV off for electrons and 0.53 for holes (root mean square), with the largest misses on wide gaps. Their differences between two substrates under one metal beat predicting none, though for electrons only narrowly without the gaps of over 5 eV, but those between two metals on one substrate didn't: they were 0.44 eV off against 0.38, though 70% of those measured at 0.2 eV or more had the right sign. The works were compared with those of 62 pairs, mostly from liquid drops on ceramics or glass and then raised by 28% (the median by which the solid metals' calculated surface energies exceed their liquids' measured surface tensions), and were 0.76 J/m² too high on average, most of all on nitrides, SiC and diamond, and their differences were worse than predicting none (1.04 against 0.54 J/m²). The dipole is unchecked. Where two metals' barriers were calculated to differ by 0.65 eV or more, the measured difference was typically a third of that, so a ranking of metals is the calculation's, and may not hold in real contacts. The 25 electron barriers that were calculated at 0.6 eV or less, with 1.5 eV or more for holes, were 0.5 eV too low on average. About a fifth of the library was added after this comparison: most of its magnets, ordered alloys and semimetals, every crystal of over 24 atoms, and those with Pr, Nd or a noble gas. Eleven electron barriers with those metals, seven of them Cr's, were then 0.77 eV off, or 0.43 without Cr on BN, which was 2.2 eV too low. Three more were stopped unfinished.", "properties": {"electron barrier": {"bar": "missed, with an error in a change of substrate of 0.63 eV, against a bar of 0.40 and 1.31 for predicting no change", "least_change_taken_as_resolved": "0.65 eV"}, "hole barrier": {"bar": "missed, with an error in a change of substrate of 0.80 eV, against a bar of 0.40 and 1.71 for predicting no change", "least_change_taken_as_resolved": "0.8 eV"}}, "failed": {"a barrier's change between two metals on one substrate": "an error of 0.44 eV, against a bar of 0.40 and 0.38 for predicting no change", "work of separation": "an error in a change of 1.04 J/m², against a bar of 0.45 and 0.54 for predicting no change"}}, "known_limit": "Against measurements of liquid metals on crystals with a gap, this method's works of separation did worse than predicting no change. They are those of ideal, clean faces, and can be many times the measured ones, above all on diamond, SiC and nitrides. Our DFT code often warns that a k-mesh, which is shifted off Γ, lacks the crystal's symmetry. For 107 bulk crystals with that warning, the HSE06 gaps were within 0.1 eV of VASP's. Its effect on the slabs is untested.", "warnings": ["Spin–orbit coupling may close or invert As₂Te₃'s gap, which these edges don't allow for, so they may be out by a few tenths of an eV.", "Nothing tests how far the two crystals would react in time, or whether this interface could be grown. Other faces, endings or oxygen contents can give very different values."], "caution": "Some of these results are doubtful; see the notes after them.", "substrate": {"formula": "As2Te3", "space_group": "C2/m", "lattice_lengths_A": [14.653, 4.022, 10.022], "face": "(001)", "cells_in_the_ending": 1, "outer_planes_before_relaxing": "As, Te at 1.0 Å, Te at 1.5 Å, As at 3.0 Å", "on_the_relaxed_bare_face": "each element's outermost atom lies at a depth of 0.0 Å for As and 0.8 Å for Te", "hse06_gap_eV": 0.67, "r2scan_rvv10_gap_without_spin_orbit_coupling_eV": 0.57, "spin_orbit_coupling_included": true, "bare_ionisation_energy_eV": 4.89, "bare_electron_affinity_eV": 4.23}, "film": {"formula": "Zr5Ge3", "space_group": "P6_3/mcm", "lattice_lengths_A": [8.062, 8.062, 5.594], "face": "(0001)", "cells_in_the_ending": 1, "outer_planes_before_relaxing": "Zr₂, Zr₃Ge₃ at 1.4 Å, Zr₂ at 2.8 Å", "on_the_relaxed_bare_face": "each element's outermost atom lies at a depth of 0.0 Å for Zr and 1.1 Å for Ge", "note": "The lattice lengths are the unstrained crystal's, and the bare levels the strained film's.", "bare_work_function_eV": 3.05}, "fit": "2 cells of Zr₅Ge₃(0001) on 4 of As₂Te₃(001), with [11-20] along [010], in 117.9 Å² and 200 atoms; the film is strained by +4.9% and −0.2% in the plane and −0.9% along its normal", "values": {"electron_barrier_eV": 0.23, "hole_barrier_eV": 0.43, "work_of_separation_J_per_m2": 2.98, "shortest_distance_across_A": 2.62, "interface_dipole_eV": -1.41}, "standard_errors": {}, "definitions": {"electron_barrier_eV": "The substrate's conduction edge less the Fermi level.", "hole_barrier_eV": "The Fermi level less the substrate's valence edge.", "work_of_separation_J_per_m2": "The energy to part the interface into two relaxed slabs, with the film still strained.", "shortest_distance_across_A": "The shortest distance between an atom of the substrate and one of the film.", "interface_dipole_eV": "How far joining raises the film's levels against the substrate's, from where a common vacuum level puts them."}, "search": ["the learned potential PET-MAD, with D3's dispersion, relaxed 32 placings of 3 pairs of endings, and has a work of separation of 2.96 J/m² for this one", "As₂Te₃ ends, before relaxing and in one cell of its face, in As, Te at 1.0 Å, Te at 1.5 Å, As at 3.0 Å", "Zr₅Ge₃ ends, before relaxing and in one cell of its face, in Zr₂, Zr₃Ge₃ at 1.4 Å, Zr₂ at 2.8 Å"], "other_endings": ["in the same DFT with Zr₅Ge₃ ending in Zr, Zr₃Ge₃ at 1.4 Å, Zr₂ at 2.8 Å (the cut goes through a plane of Zr₂, and leaves it partly filled, with Zr), which ranks 0.79 J/m² behind: electron barrier 0.23 eV, hole barrier 0.44 eV, dipole −1.25 eV and work of separation 2.20 J/m², with a bare work function of 3.21 eV for Zr₅Ge₃ and Ge–As nearest across (its joined cell's furthest atom, of As, moved 1.73 Å; less sure, for a rearranged joined cell and the start of a reaction or of mixing)", "in the same DFT with Zr₅Ge₃ ending in Zr₃Ge₃, Zr₂ at 1.4 Å, Zr₃Ge₃ at 2.8 Å, which ranks 1.49 J/m² behind: electron barrier 0.26 eV, hole barrier 0.40 eV, dipole −0.42 eV and work of separation 1.47 J/m², with a bare work function of 4.07 eV for Zr₅Ge₃ and Ge–As nearest across (its joined cell's furthest atom, of Te, moved 1.83 Å; less sure, for a rearranged joined cell and the start of a reaction or of mixing)"], "bonding": "shortest distance across 2.62 Å (Zr–As, the film's atom first); contacts within 1.17 times their covalent radii and 0.7 Å of both atoms' shortest: Zr–As 9.3 per nm² at 2.62–3.00 Å, Ge–As 0.8 per nm² at 2.68 Å, Zr–Te 16.1 per nm² at 2.82–3.16 Å", "structure": {"cell_A": [[-8.043, 0.0, 0.0], [0.0, -14.653, 0.0], [0.0, 0.0, 56.0]], "symbols": "As Te Te As Te Te As Te Te As As Te Te As Te Te As Te Te As As Te Te As Te Te As Te Te As As Te Te As Te Te As Te Te As As Te Te As Te Te As Te Te As As Te Te As Te Te As Te Te As As Te Te As Te Te As Te Te As As Te Te As Te Te As Te Te As As Te Te As Te Te As Te Te As As Te Te As Te Te As Te Te As As Te Te As Te Te As Te Te As As Te Te As Te Te As Te Te As Zr Zr Zr Ge Ge Ge Zr Zr Zr Zr Zr Ge Ge Ge Zr Zr Zr Zr Zr Ge Ge Ge Zr Zr Zr Zr Zr Ge Ge Ge Zr Zr Zr Zr Zr Ge Ge Ge Zr Zr Zr Zr Zr Ge Ge Ge Zr Zr Zr Zr Zr Ge Ge Ge Zr Zr Zr Zr Zr Ge Ge Ge Zr Zr Zr Zr Zr Ge Ge Ge Zr Zr Zr Zr Zr Ge Ge Ge Zr Zr", "substrate_atoms": 120, "positions_from_the_learned_potential_A": [[-4.01, -0.35, 6.98], [-6.03, -5.22, 7.82], [-6.02, -1.42, 8.41], [-4.03, -6.03, 9.79], [-4.02, -3.52, 10.89], [-6.03, -7.03, 11.55], [-6.03, -4.5, 12.64], [-6.03, -1.88, 14.1], [-4.02, -5.41, 14.57], [-4.02, -2.97, 15.6], [-6.03, -6.78, 16.85], [-6.03, -4.35, 17.88], [-6.03, -0.54, 18.35], [-4.02, -5.25, 19.81], [-4.02, -2.72, 20.9], [-6.03, -6.23, 21.55], [-6.03, -3.69, 22.63], [-6.03, -1.07, 24.09], [-4.02, -4.6, 24.56], [-4.02, -2.16, 25.59], [-6.03, -5.97, 26.84], [-6.03, -3.54, 27.87], [-4.02, -7.06, 28.34], [-4.02, -4.44, 29.8], [-4.05, -1.9, 31.07], [-6.05, -5.38, 31.52], [-6.12, -2.57, 32.65], [-6.04, -14.58, 33.58], [-4.84, -4.91, 36.05], [-3.54, -2.72, 35.15], [-8.03, -0.35, 6.98], [-2.01, -5.22, 7.82], [-2.0, -1.42, 8.41], [-0.0, -6.03, 9.79], [-8.04, -3.52, 10.89], [-2.01, -7.03, 11.55], [-2.01, -4.5, 12.64], [-2.01, -1.88, 14.1], [0.0, -5.41, 14.57], [-8.04, -2.97, 15.6], [-2.01, -6.78, 16.85], [-2.01, -4.35, 17.88], [-2.01, -0.54, 18.35], [-8.04, -5.25, 19.81], [0.0, -2.72, 20.9], [-2.01, -6.23, 21.55], [-2.01, -3.69, 22.63], [-2.01, -1.07, 24.09], [0.0, -4.6, 24.56], [-8.04, -2.16, 25.59], [-2.01, -5.97, 26.84], [-2.01, -3.54, 27.87], [-8.04, -7.06, 28.34], [-8.04, -4.44, 29.8], [-0.03, -1.91, 30.96], [-2.05, -5.44, 31.52], [-2.19, -2.84, 32.8], [-2.07, -0.4, 34.29], [-0.23, -4.78, 35.32], [-7.0, -0.88, 35.81], [-2.0, -7.68, 6.98], [-4.02, -12.55, 7.82], [-4.01, -8.75, 8.41], [-2.01, -13.35, 9.79], [-2.01, -10.85, 10.89], [-4.02, -14.36, 11.55], [-4.02, -11.83, 12.64], [-4.02, -9.21, 14.1], [-2.01, -12.73, 14.57], [-2.01, -10.3, 15.6], [-4.02, -14.11, 16.85], [-4.02, -11.68, 17.88], [-4.02, -7.87, 18.35], [-2.01, -12.58, 19.81], [-2.01, -10.05, 20.9], [-4.02, -13.55, 21.55], [-4.02, -11.02, 22.63], [-4.02, -8.4, 24.09], [-2.01, -11.92, 24.56], [-2.01, -9.49, 25.59], [-4.02, -13.3, 26.84], [-4.02, -10.87, 27.87], [-2.01, -14.39, 28.34], [-2.01, -11.77, 29.8], [-1.94, -9.12, 30.82], [-3.91, -12.43, 31.77], [-3.73, -9.9, 32.63], [-3.38, -7.34, 34.86], [-0.48, -12.26, 36.07], [-2.17, -9.69, 34.69], [-6.02, -7.68, 6.98], [-8.04, -12.55, 7.82], [-8.03, -8.75, 8.41], [-6.04, -13.35, 9.79], [-6.03, -10.85, 10.89], [-0.0, -14.36, 11.55], [-0.0, -11.83, 12.64], [-0.0, -9.21, 14.1], [-6.03, -12.73, 14.57], [-6.03, -10.3, 15.6], [-0.0, -14.11, 16.85], [0.0, -11.68, 17.88], [-8.04, -7.87, 18.35], [-6.03, -12.58, 19.81], [-6.03, -10.05, 20.9], [0.0, -13.55, 21.55], [-0.0, -11.02, 22.63], [-0.0, -8.4, 24.09], [-6.03, -11.92, 24.56], [-6.03, -9.49, 25.59], [-0.0, -13.3, 26.84], [0.0, -10.87, 27.87], [-6.03, -14.39, 28.34], [-6.03, -11.77, 29.8], [-6.11, -9.18, 30.6], [-0.07, -12.69, 31.48], [-7.92, -9.93, 32.36], [-7.14, -7.53, 33.73], [-4.1, -12.31, 35.51], [-6.86, -9.28, 35.67], [-7.74, -10.38, 48.95], [-6.67, -4.9, 48.9], [-3.73, -6.74, 48.95], [-6.29, -7.7, 49.02], [-5.65, -12.23, 48.96], [-2.26, -9.44, 49.02], [-4.75, -9.79, 47.89], [-0.74, -7.34, 47.89], [-5.8, -6.78, 46.27], [-6.85, -12.23, 46.26], [-1.77, -10.36, 46.27], [-7.21, -9.38, 46.34], [-7.92, -4.9, 46.34], [-3.19, -7.75, 46.34], [-0.73, -7.32, 44.95], [-4.75, -9.81, 44.95], [-7.72, -10.33, 43.54], [-6.73, -4.9, 43.54], [-3.7, -6.8, 43.54], [-6.29, -7.72, 43.54], [-5.66, -12.23, 43.54], [-2.27, -9.4, 43.54], [-4.74, -9.81, 42.16], [-0.72, -7.32, 42.16], [-5.8, -6.78, 40.78], [-6.83, -12.22, 40.83], [-1.77, -10.33, 40.8], [-7.21, -9.38, 40.77], [-7.9, -4.91, 40.75], [-3.19, -7.72, 40.73], [-0.69, -7.32, 39.31], [-4.72, -9.79, 39.35], [-7.66, -10.35, 38.07], [-6.86, -4.91, 38.02], [-3.67, -6.78, 37.99], [-6.29, -7.76, 37.93], [-5.51, -12.23, 38.14], [-2.21, -9.37, 38.11], [-4.37, -9.67, 36.38], [-0.79, -7.52, 36.18], [-3.72, -3.05, 48.95], [-2.65, -12.23, 48.9], [-7.75, -14.07, 48.95], [-2.26, -0.37, 49.02], [-1.63, -4.9, 48.96], [-6.28, -2.11, 49.02], [-0.73, -2.46, 47.89], [-4.76, -0.01, 47.89], [-1.78, -14.1, 46.27], [-2.83, -4.9, 46.26], [-5.8, -3.03, 46.27], [-3.19, -2.06, 46.34], [-3.9, -12.23, 46.34], [-7.21, -0.42, 46.34], [-4.75, -14.65, 44.95], [-0.73, -2.49, 44.95], [-3.7, -3.0, 43.54], [-2.71, -12.23, 43.54], [-7.73, -14.12, 43.54], [-2.27, -0.4, 43.54], [-1.64, -4.9, 43.54], [-6.29, -2.08, 43.54], [-0.72, -2.48, 42.16], [-4.74, -14.65, 42.16], [-1.79, -14.15, 40.79], [-2.8, -4.91, 40.83], [-5.8, -3.03, 40.81], [-3.21, -2.09, 40.78], [-3.88, -12.23, 40.74], [-7.22, -0.42, 40.77], [-4.73, -0.02, 39.33], [-0.74, -2.49, 39.35], [-3.72, -3.1, 38.1], [-2.63, -12.23, 38.08], [-7.67, -14.12, 38.05], [-2.27, -0.43, 38.11], [-1.63, -4.92, 38.07], [-6.28, -2.1, 38.1], [-1.09, -2.31, 36.34], [-4.45, -0.39, 36.17]], "relaxed_positions_A": [[-4.01, -0.35, 6.98], [-6.03, -5.22, 7.82], [-6.02, -1.42, 8.41], [-4.03, -6.03, 9.79], [-4.02, -3.52, 10.89], [-6.03, -7.03, 11.55], [-6.03, -4.5, 12.64], [-6.03, -1.88, 14.1], [-4.02, -5.41, 14.57], [-4.02, -2.97, 15.6], [-6.03, -6.78, 16.85], [-6.03, -4.35, 17.88], [-6.03, -0.54, 18.35], [-4.02, -5.25, 19.81], [-4.02, -2.72, 20.9], [-6.03, -6.23, 21.55], [-6.03, -3.69, 22.63], [-6.03, -1.07, 24.09], [-4.02, -4.6, 24.56], [-4.02, -2.16, 25.59], [-6.03, -5.97, 26.84], [-6.03, -3.54, 27.87], [-4.02, -7.06, 28.34], [-4.02, -4.44, 29.8], [-4.03, -1.87, 30.99], [-6.02, -5.33, 31.49], [-6.12, -2.51, 32.54], [-6.04, -14.56, 33.6], [-4.82, -4.95, 36.07], [-3.59, -2.74, 35.15], [-8.03, -0.35, 6.98], [-2.01, -5.22, 7.82], [-2.0, -1.42, 8.41], [-0.0, -6.03, 9.79], [-8.04, -3.52, 10.89], [-2.01, -7.03, 11.55], [-2.01, -4.5, 12.64], [-2.01, -1.88, 14.1], [0.0, -5.41, 14.57], [-8.04, -2.97, 15.6], [-2.01, -6.78, 16.85], [-2.01, -4.35, 17.88], [-2.01, -0.54, 18.35], [-8.04, -5.25, 19.81], [0.0, -2.72, 20.9], [-2.01, -6.23, 21.55], [-2.01, -3.69, 22.63], [-2.01, -1.07, 24.09], [0.0, -4.6, 24.56], [-8.04, -2.16, 25.59], [-2.01, -5.97, 26.84], [-2.01, -3.54, 27.87], [-8.04, -7.06, 28.34], [-8.04, -4.44, 29.8], [-0.03, -1.86, 30.86], [-2.04, -5.46, 31.49], [-2.22, -2.83, 32.83], [-2.04, -0.45, 34.27], [-0.23, -4.84, 35.37], [-7.0, -0.9, 35.81], [-2.0, -7.68, 6.98], [-4.02, -12.55, 7.82], [-4.01, -8.75, 8.41], [-2.01, -13.35, 9.79], [-2.01, -10.85, 10.89], [-4.02, -14.36, 11.55], [-4.02, -11.83, 12.64], [-4.02, -9.21, 14.1], [-2.01, -12.73, 14.57], [-2.01, -10.3, 15.6], [-4.02, -14.11, 16.85], [-4.02, -11.68, 17.88], [-4.02, -7.87, 18.35], [-2.01, -12.58, 19.81], [-2.01, -10.05, 20.9], [-4.02, -13.55, 21.55], [-4.02, -11.02, 22.63], [-4.02, -8.4, 24.09], [-2.01, -11.92, 24.56], [-2.01, -9.49, 25.59], [-4.02, -13.3, 26.84], [-4.02, -10.87, 27.87], [-2.01, -14.39, 28.34], [-2.01, -11.77, 29.8], [-1.96, -9.11, 30.71], [-3.92, -12.41, 31.74], [-3.76, -9.86, 32.54], [-3.3, -7.35, 34.87], [-0.49, -12.33, 36.04], [-2.19, -9.76, 34.59], [-6.02, -7.68, 6.98], [-8.04, -12.55, 7.82], [-8.03, -8.75, 8.41], [-6.04, -13.35, 9.79], [-6.03, -10.85, 10.89], [-0.0, -14.36, 11.55], [0.0, -11.83, 12.64], [0.0, -9.21, 14.1], [-6.03, -12.73, 14.57], [-6.03, -10.3, 15.6], [0.0, -14.11, 16.85], [0.0, -11.68, 17.88], [-8.04, -7.87, 18.35], [-6.03, -12.58, 19.81], [-6.03, -10.05, 20.9], [0.0, -13.55, 21.55], [0.0, -11.02, 22.63], [0.0, -8.4, 24.09], [-6.03, -11.92, 24.56], [-6.03, -9.49, 25.59], [0.0, -13.3, 26.84], [0.0, -10.87, 27.87], [-6.03, -14.39, 28.34], [-6.03, -11.77, 29.8], [-6.12, -9.14, 30.56], [-0.04, -12.58, 31.53], [-7.94, -9.79, 32.42], [-6.99, -7.54, 33.88], [-3.96, -12.36, 35.48], [-6.94, -9.8, 35.39], [-7.71, -10.39, 48.96], [-6.64, -4.91, 48.9], [-3.7, -6.75, 48.95], [-6.26, -7.7, 49.03], [-5.62, -12.24, 48.96], [-2.23, -9.44, 49.02], [-4.72, -9.79, 47.89], [-0.71, -7.35, 47.89], [-5.77, -6.78, 46.27], [-6.82, -12.24, 46.26], [-1.75, -10.37, 46.27], [-7.19, -9.39, 46.35], [-7.89, -4.91, 46.34], [-3.16, -7.76, 46.34], [-0.7, -7.33, 44.95], [-4.72, -9.82, 44.95], [-7.69, -10.34, 43.55], [-6.7, -4.91, 43.55], [-3.68, -6.8, 43.55], [-6.26, -7.73, 43.55], [-5.63, -12.24, 43.55], [-2.24, -9.41, 43.55], [-4.71, -9.82, 42.16], [-0.69, -7.33, 42.16], [-5.76, -6.77, 40.75], [-6.79, -12.24, 40.8], [-1.74, -10.34, 40.77], [-7.18, -9.38, 40.76], [-7.87, -4.92, 40.79], [-3.16, -7.74, 40.74], [-0.67, -7.32, 39.29], [-4.71, -9.79, 39.33], [-7.64, -10.35, 38.04], [-6.82, -4.92, 38.06], [-3.63, -6.84, 37.98], [-6.25, -7.75, 37.97], [-5.51, -12.24, 38.08], [-2.19, -9.4, 38.07], [-4.39, -9.71, 36.34], [-0.69, -7.68, 36.16], [-3.69, -3.06, 48.96], [-2.62, -12.23, 48.9], [-7.72, -14.07, 48.95], [-2.24, -0.38, 49.03], [-1.6, -4.91, 48.96], [-6.25, -2.12, 49.02], [-0.7, -2.47, 47.89], [-4.73, -0.02, 47.89], [-1.75, -14.11, 46.27], [-2.8, -4.91, 46.26], [-5.77, -3.04, 46.27], [-3.16, -2.06, 46.35], [-3.87, -12.24, 46.34], [-7.18, -0.43, 46.34], [-4.72, -14.65, 44.95], [-0.7, -2.49, 44.95], [-3.67, -3.01, 43.55], [-2.68, -12.24, 43.55], [-7.7, -14.13, 43.55], [-2.24, -0.41, 43.55], [-1.61, -4.91, 43.55], [-6.26, -2.08, 43.55], [-0.69, -2.49, 42.16], [-4.71, -14.66, 42.16], [-1.75, -14.14, 40.78], [-2.76, -4.91, 40.81], [-5.78, -3.05, 40.8], [-3.18, -2.07, 40.78], [-3.83, -12.23, 40.75], [-7.19, -0.44, 40.78], [-4.73, -0.02, 39.33], [-0.7, -2.51, 39.34], [-3.68, -3.1, 38.1], [-2.61, -12.25, 38.1], [-7.65, -14.13, 38.05], [-2.26, -0.45, 38.09], [-1.61, -4.93, 38.07], [-6.25, -2.11, 38.08], [-1.09, -2.33, 36.32], [-4.45, -0.39, 36.23]], "largest_force_eV_per_A": 0.069}, "notes_on_the_results": {"warnings": ["The joined cell has rearranged, moving an atom of Te in As₂Te₃ by 2.6 Å, and another search could end elsewhere.", "The crystals have begun to react or mix, and the values include that. These atoms have lost at least half of their shortest bonds to their own crystal, and are bonded to the other: 3 Te of As₂Te₃ (from As to Zr) and 1 As of As₂Te₃ (from Te to Zr)."]}, "run_times": ["structure search with the learned potential PET-MAD and D3 (200 atoms): 655 s on 16 vCPUs (AMD EPYC).", "r²SCAN+rVV10 potentials and edges of a bulk crystal in our DFT code (10 atoms): 6 s on 16 vCPUs (AMD EPYC).", "HSE06 band edges of a bulk crystal in our DFT code (10 atoms): 19 s on 16 vCPUs (AMD EPYC).", "r²SCAN+rVV10 relaxation of a slab in our DFT code, 7 runs (80 to 200 atoms): 122 to 2,693 s each on 16 vCPUs (AMD EPYC, Intel Xeon).", "r²SCAN+rVV10 single point of a slab in our DFT code, 3 runs (200 atoms): 330 to 950 s each on 60 vCPUs (Intel Xeon).", "r²SCAN+rVV10 single point of a slab in our DFT code, 4 runs (80 to 120 atoms): 85 to 116 s each on 16 vCPUs (AMD EPYC, Intel Xeon)."]}